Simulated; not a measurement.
{"series": "Paramagnetic pairs with O on a site of C in 3C-SiC, at the charge +1", "what_changes": "its partner (a small v is a vacancy)", "about": "These values are gathered from the members' own records, and the series may have further members that aren't given here. A pair of members is compared in the methods that have both. The methods disagree on it if two put it in opposite orders, each by more than any stated margin, and it's otherwise too close to tell if one is within that margin. Signs are counted likewise. A percentage is null where the mean size is within the margin. Agreement between methods doesn't show that they're right.", "quantities": [{"quantity": "the principal hyperfine coupling of ¹³C, for the shell and along the axis where it's largest in HSE06, in MHz", "methods_and_checks": ["These are calculated by DFT in VASP, in HSE06, a dielectric-dependent PBE0, r²SCAN and PBEsol, all at HSE06's static structure, with no spin–orbit coupling. Even in the hybrids, a small isotropic part can be off by tens of per cent or more for that reason, as each record's tests on radicals show. Each cell has one k-point. For the same spin density a coupling goes as 1/S. Against measured couplings, HSE06's median error in size was 7% for nuclei other than transition-metal guests' own, which passed our check, and 39% for those, which missed it: d³ and d⁵ ions were too small, and the d⁷ and d⁸ ions of Co, Ni and Cu too large."], "members": [{"member": "C_Si, S = 1/2", "note": "its own record has a further note", "HSE06": 171.0, "DD-PBE0": 145.0, "r²SCAN": 216.0}, {"member": "v_C, S = 1/2", "note": "its own record has a further note", "HSE06": 49.9, "DD-PBE0": 49.2, "r²SCAN": 54.0}, {"member": "v_Si, S = 3/2", "note": "another state is lower; its own record has a further note", "HSE06": 77.8, "DD-PBE0": 74.6, "r²SCAN": 95.9}]}, {"quantity": "the principal hyperfine coupling of ²⁹Si, for the shell and along the axis where it's largest in HSE06, in MHz", "methods_and_checks": ["These are calculated by DFT in VASP, in HSE06, a dielectric-dependent PBE0, r²SCAN and PBEsol, all at HSE06's static structure, with no spin–orbit coupling. Even in the hybrids, a small isotropic part can be off by tens of per cent or more for that reason, as each record's tests on radicals show. Each cell has one k-point. For the same spin density a coupling goes as 1/S. Against measured couplings, HSE06's median error in size was 7% for nuclei other than transition-metal guests' own, which passed our check, and 39% for those, which missed it: d³ and d⁵ ions were too small, and the d⁷ and d⁸ ions of Co, Ni and Cu too large."], "members": [{"member": "C_Si, S = 1/2", "note": "its own record has a further note", "HSE06": -56.4, "DD-PBE0": -49.6, "r²SCAN": -55.8}, {"member": "v_C, S = 1/2", "note": "its own record has a further note", "HSE06": -277.0, "DD-PBE0": -264.0, "r²SCAN": -288.0}, {"member": "v_Si, S = 3/2", "note": "another state is lower; its own record has a further note", "HSE06": 11.4, "DD-PBE0": 10.5, "r²SCAN": 11.4}]}]}